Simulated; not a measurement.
{"property": "how strain changes a point defect's energies", "host": "zinc-blende AlAs", "formula": "AlAs", "defect": "a vacancy of As", "symbol": "v_As", "method": "Plane-wave PAW DFT, in a supercell of 256 sites with one k-point away from Γ, Gaussian smearing of 0.01 eV and no symmetry, at 0 K and without vibrations, dispersion or spin–orbit coupling. Each charge starts from its own lowest site, structure and spin, which a search of many sites, rebonded shapes and random moves had found in r²SCAN and HSE06, without strain and with an older build. Other low shapes or spins were tried again here, and any that came lower was taken. HSE06 relaxed the atoms to 0.005 eV/Å without strain, and to 0.01 at each strain of the series. DD-r²SCAN and r²SCAN each moved the atoms again, without strain. Each method has its own lattice and elastic constants, and its cutoff's middle is 390 eV in HSE06, 450 eV in DD-r²SCAN and 450 eV in r²SCAN. DD-r²SCAN is a dielectric-dependent global hybrid on r²SCAN, whose 12.1% of exact exchange is the inverse of r²SCAN's optical permittivity. G₀W₀ gives only the slope of the host's gap, on r²SCAN's orbitals and lattice and among 6×6×6 k-points. Each relaxed cell was searched for lower electronic states. A strained one starts from the unstrained structure and magnetic order, so another form may come lower under strain. Dipoles come from the stress less the perfect supercell's, averaged over the defect's own symmetry. Charged formation energies have Kumagai and Oba's correction, with r²SCAN's static permittivity and its slope in the strain. Their dipoles take the band edge's own slope, in place of the program's estimated offset.", "known_error": "Against measurements, and as a share of their mean size, HSE06 missed the volumes of 12 dopants in Si, Ge, GaAs and diamond by 20% on average, the pressure shifts of 16 levels in Si, Ge, GaAs and InP by 19%, and the traceless dipoles of 6 defects in Si and diamond by 26%, with every clear sign right. Most of those levels' shifts are largely the band's own. No other host was checked, and so no oxide or nitride.", "definitions": "Strain and stress are positive in tension. The conventional cell's a lies along x and its b in the plane of x and y, and tensors are listed as xx, yy, zz, yz, xz and xy. The elastic dipole is minus the formation energy's slope in the strain, with the atoms' chemical potentials fixed. The relaxation volume is that energy's slope in the pressure, where 1 Å³ is 6.24 meV/GPa. It's the crystal's change of volume at a fixed number of sites. An atom's listed neighbours are only its nearest, and may leave out bonds that are over about a tenth longer. So these volumes and the series leave out the new site that a vacancy's atom may take elsewhere, which its formation volume and enthalpy would include. A charged defect's values depend on where its electrons go, and have the Fermi level tied to the valence band's top unless they name the conduction band. Where a strain splits either edge, dipoles and slopes take its mean, while the series takes the highest valence state and the lowest conduction one. Under biaxial strain the crystal is a film on the named plane with a free face, and under uniaxial stress a bar along the named direction with free sides, both by linear elasticity. Slopes are for the printed orientation under each equivalent plane or direction. The series takes at each sign the one that lowers the energy most, as if the defect could turn. Each charge is oriented and turned by itself, so the difference of two charges' printed slopes needn't be a level's.", "notes": ["At a uniaxial strain of -1% in HSE06, the charge +1 may have changed its form, as an atom moved 0.31 Å."], "host_crystal": {"space_group": "F-43m", "a_b_c_Å": {"HSE06": [5.683, 5.683, 5.683], "DD-r²SCAN": [5.668, 5.668, 5.668], "r²SCAN": [5.679, 5.679, 5.679]}, "volume_per_atom_Å3": {"HSE06": 22.94, "DD-r²SCAN": 22.76, "r²SCAN": 22.89}, "bulk_modulus_GPa": {"HSE06": 76, "DD-r²SCAN": 78, "r²SCAN": 76}, "elastic_constants_in_HSE06_GPa": {"C11": 116, "C12": 55, "C44": 57}, "band_gap_eV": {"HSE06": 2.09, "DD-r²SCAN": 2.34, "r²SCAN": 1.81}, "gap_under_pressure_meV_per_GPa": {"HSE06": -21.4, "DD-r²SCAN": -18.2, "r²SCAN": -19.6, "G₀W₀": -13.2}, "dipole_to_add_per_unit_charge_for_the_conduction_band_in_HSE06_eV": [-1.6, -1.6, -1.6, 0.0, 0.0, 0.0]}, "states": [{"charge": 3, "net_spin_μB": 0, "structure_in_HSE06": {"point_group_within_0.04_Å": "-43m", "in_words": "A site of As, which in the perfect crystal has 4 neighbours at a mean 2.46 Å, is empty, with 4 Al at 3.08 Å from its middle. The host's other largest moves are Al by 0.62 Å, Al by 0.62 Å, Al by 0.62 Å and Al by 0.62 Å.", "nearest_atoms_Å": ["Al -1.78 -1.78 1.78", "Al 1.78 1.78 1.78", "Al 1.78 -1.78 -1.78", "Al -1.78 1.78 -1.78"]}, "elastic_dipole_eV": {"HSE06": [9.3, 9.3, 9.3, 0.0, 0.0, 0.0], "DD-r²SCAN": [9.0, 9.0, 9.0, 0.0, 0.0, 0.0], "r²SCAN": [9.0, 9.0, 9.0, 0.0, 0.0, 0.0]}, "relaxation_volume_Å3": {"HSE06": 19.7, "DD-r²SCAN": 18.5, "r²SCAN": 19.0}, "relaxation_volume_with_the_Fermi_level_at_the_conduction_band_Å3": {"HSE06": 9.4, "DD-r²SCAN": 9.8, "r²SCAN": 9.6}, "slopes_of_the_formation_energy": {"meV_per_%_of_biaxial_strain": {"(0 0 1), (0 1 0), (1 0 0)": {"HSE06": -97, "DD-r²SCAN": -95, "r²SCAN": -94}}, "meV_per_%_of_strain_under_uniaxial_stress": {"[1 1 0], [1 -1 0], [1 0 -1], [0 1 1], [0 1 -1], [1 0 1]": {"HSE06": -48, "DD-r²SCAN": -47, "r²SCAN": -47}}}}, {"charge": 1, "net_spin_μB": 0, "structure_in_HSE06": {"point_group_within_0.04_Å": "-43m", "in_words": "A site of As, which in the perfect crystal has 4 neighbours at a mean 2.46 Å, is empty, with 4 Al at 2.38 to 2.40 Å from its middle.", "nearest_atoms_Å": ["Al 1.37 -1.37 -1.37", "Al -1.37 1.38 -1.38", "Al 1.38 1.37 1.37", "Al -1.39 -1.39 1.39"]}, "elastic_dipole_eV": {"HSE06": [-5.5, -5.5, -5.5, 0.0, 0.0, 0.0], "DD-r²SCAN": [-5.4, -5.4, -5.4, 0.0, 0.0, 0.0], "r²SCAN": [-5.2, -5.2, -5.2, 0.0, 0.0, 0.0]}, "relaxation_volume_Å3": {"HSE06": -11.7, "DD-r²SCAN": -11.0, "r²SCAN": -10.9}, "relaxation_volume_with_the_Fermi_level_at_the_conduction_band_Å3": {"HSE06": -15.1, "DD-r²SCAN": -13.9, "r²SCAN": -14.1}, "slopes_of_the_formation_energy": {"meV_per_%_of_biaxial_strain": {"(0 0 1), (0 1 0), (1 0 0)": {"HSE06": 58, "DD-r²SCAN": 56, "r²SCAN": 54}}, "meV_per_%_of_strain_under_uniaxial_stress": {"[1 1 0], [1 -1 0], [1 0 -1], [0 1 1], [0 1 -1], [1 0 1]": {"HSE06": 28, "DD-r²SCAN": 28, "r²SCAN": 27}}}}, {"charge": -1, "net_spin_μB": 0, "structure_in_HSE06": {"point_group_within_0.04_Å": "-42m", "in_words": "A site of As, which in the perfect crystal has 4 neighbours at a mean 2.46 Å, is empty, with 4 Al at 2.09 Å from its middle. The host's other largest moves are Al by 0.59 Å, Al by 0.59 Å, Al by 0.59 Å and Al by 0.59 Å.", "nearest_atoms_Å": ["Al -1.53 -1.01 1.01", "Al 1.53 1.01 1.01", "Al -1.53 1.01 -1.01", "Al 1.53 -1.01 -1.01"]}, "elastic_dipole_eV": {"HSE06": [-2.5, -16.7, -16.7, 0.0, 0.0, 0.0], "DD-r²SCAN": [-1.9, -16.4, -16.4, 0.0, 0.0, 0.0], "r²SCAN": [-2.0, -16.0, -16.0, 0.0, 0.0, 0.0]}, "relaxation_volume_Å3": {"HSE06": -25.4, "DD-r²SCAN": -23.8, "r²SCAN": -24.0}, "relaxation_volume_with_the_Fermi_level_at_the_conduction_band_Å3": {"HSE06": -21.9, "DD-r²SCAN": -20.9, "r²SCAN": -20.9}, "slopes_of_the_formation_energy": {"meV_per_%_of_biaxial_strain": {"(0 0 1), (0 1 0)": {"HSE06": 33, "DD-r²SCAN": 27, "r²SCAN": 29}, "(1 0 0)": {"HSE06": 310, "DD-r²SCAN": 311, "r²SCAN": 300}}, "meV_per_%_of_strain_under_uniaxial_stress": {"[1 1 0], [1 -1 0], [1 0 -1], [1 0 1]": {"HSE06": 16, "DD-r²SCAN": 13, "r²SCAN": 14}, "[0 1 1], [0 1 -1]": {"HSE06": 152, "DD-r²SCAN": 153, "r²SCAN": 148}}}}], "levels": [{"transition": "(+3/+1)", "above_the_valence_band_eV": {"HSE06": 0.34, "DD-r²SCAN": 0.37, "r²SCAN": 0.06}, "growth_of_its_distance_from_the_valence_band_meV_per_GPa": {"HSE06": -98, "DD-r²SCAN": -92, "r²SCAN": -93}, "growth_of_its_distance_from_the_conduction_band_meV_per_GPa": {"HSE06": 76, "DD-r²SCAN": 74, "r²SCAN": 74}}, {"transition": "(+1/-1)", "above_the_valence_band_eV": {"HSE06": 1.28, "DD-r²SCAN": 1.42, "r²SCAN": 1.11}, "growth_of_its_distance_from_the_valence_band_meV_per_GPa": {"HSE06": -43, "DD-r²SCAN": -40, "r²SCAN": -41}, "growth_of_its_distance_from_the_conduction_band_meV_per_GPa": {"HSE06": 21, "DD-r²SCAN": 22, "r²SCAN": 21}}], "agreement_of_the_methods": "Each of the defect's volumes and slopes has 3 methods. Of the 18 that aren't close to zero, they agree on every sign, and their range is a median 6% of the largest size. They agree on the order of the charges' volumes.", "series_in_HSE06": {"hydrostatic_pressure": {"volume_change_%": [-1.5, 0.0, 1.5], "pressure_GPa": [1.17, 0.0, -1.1], "band_gap_eV": [2.066, 2.091, 2.114], "charge_+3": {"change_in_formation_energy_meV": [139, 0, -139], "the_same_at_the_conduction_band_meV": [64, 0, -70], "mean_distance_from_an_empty_site_of_As_to_its_neighbours_Å": [3.052, 3.081, 3.11]}, "charge_+1": {"change_in_formation_energy_meV": [-92, 0, 74], "the_same_at_the_conduction_band_meV": [-117, 0, 97], "mean_distance_from_an_empty_site_of_As_to_its_neighbours_Å": [2.34, 2.386, 2.43]}, "charge_-1": {"change_in_formation_energy_meV": [-190, 0, 170], "mean_distance_from_an_empty_site_of_As_to_its_neighbours_Å": [2.069, 2.093, 2.118]}, "(+3/+1)_above_the_valence_band_eV": [0.224, 0.339, 0.445], "(+1/-1)_above_the_valence_band_eV": [1.236, 1.285, 1.333]}, "biaxial_strain_on_(0 0 1)_unless_another_is_named": {"strain_%": [-2.0, -1.0, 0.0, 1.0, 2.0], "stress_GPa": [-2.53, -1.23, 0.0, 1.15, 2.24], "volume_change_per_unit_strain": 1.05, "band_gap_eV": [1.918, 2.006, 2.091, 1.98, 1.877], "rise_of_the_valence_top_beyond_its_mean_slope_meV": [76, 36, 0, 65, 129], "what_spin–orbit_coupling_would_add_to_that_rise_meV": [1, 0, 0, -27, -43], "charge_+3": {"change_in_formation_energy_meV": [370, 191, 0, 87, 145], "the_same_at_the_conduction_band_meV": [-149, -64, 0, -246, -497], "mean_distance_from_an_empty_site_of_As_to_its_neighbours_Å": [3.041, 3.061, 3.081, 3.102, 3.122]}, "charge_+1": {"change_in_formation_energy_meV": [-86, -34, 0, 112, 204], "the_same_at_the_conduction_band_meV": [-259, -119, 0, 1, -10], "mean_distance_from_an_empty_site_of_As_to_its_neighbours_Å": [2.321, 2.353, 2.386, 2.417, 2.45]}, "charge_-1": {"plane": ["(1 0 0)", "(1 0 0)", null, "(0 0 1)", "(0 0 1)"], "change_in_formation_energy_meV": [-751, -360, 0, -36, -77], "mean_distance_from_an_empty_site_of_As_to_its_neighbours_Å": [2.075, 2.082, 2.093, 2.114, 2.135]}, "(+3/+1)_above_the_valence_band_eV": [0.111, 0.227, 0.339, 0.352, 0.368], "(+1/-1)_above_the_valence_band_eV": [0.952, 1.122, 1.285, 1.21, 1.144]}, "uniaxial_stress_along_[1 1 0]_unless_another_is_named": {"strain_%": [-1.0, 0.0, 1.0], "stress_GPa": [-1.19, 0.0, 1.14], "volume_change_per_unit_strain": 0.51, "band_gap_eV": [2.005, 2.091, 2.03], "rise_of_the_valence_top_beyond_its_mean_slope_meV": [62, 0, 31], "what_spin–orbit_coupling_would_add_to_that_rise_meV": [-25, 0, -3], "charge_+3": {"change_in_formation_energy_meV": [227, 0, 41], "the_same_at_the_conduction_band_meV": [-31, 0, -142], "mean_distance_from_an_empty_site_of_As_to_its_neighbours_Å": [3.071, 3.081, 3.091]}, "charge_+1": {"change_in_formation_energy_meV": [12, 0, 48], "the_same_at_the_conduction_band_meV": [-74, 0, -13], "mean_distance_from_an_empty_site_of_As_to_its_neighbours_Å": [2.407, 2.386, 2.408]}, "charge_-1": {"direction": ["[0 1 1]", null, "[1 1 0]"], "change_in_formation_energy_meV": [-219, 0, -20], "mean_distance_from_an_empty_site_of_As_to_its_neighbours_Å": [2.088, 2.093, 2.102]}, "(+3/+1)_above_the_valence_band_eV": [0.232, 0.339, 0.343], "(+1/-1)_above_the_valence_band_eV": [1.169, 1.285, 1.251]}}, "run_times": ["r²SCAN relaxation and search for lower states of the perfect supercell, in the DFT code (256 atoms): 180 s on 32 vCPUs (AMD EPYC).", "r²SCAN relaxation, in the DFT code, 8 runs (255 atoms): 125 to 171 s each on 16 vCPUs (AMD EPYC).", "HSE06 relaxation and search for lower states of the perfect supercell, in the DFT code (256 atoms): 62 s on one H200.", "HSE06 relaxation and search for lower states, in the DFT code, 3 runs (255 atoms): 61 to 70 s each on one H200.", "HSE06 relaxations and searches for lower states under strain of the perfect supercell, in the DFT code, 2 runs (256 atoms): 112 to 215 s each on one H200.", "HSE06 relaxations and searches for lower states under strain of the perfect supercell, in the DFT code, 3 runs (256 atoms): 128 to 234 s each on one H100.", "HSE06 relaxations and searches for lower states under strain, in the DFT code, 3 runs (255 atoms): 448 to 492 s each on one H100.", "DD-r²SCAN relaxation and search for lower states of the perfect supercell, in the DFT code (256 atoms): 93 s on one H100.", "DD-r²SCAN relaxation and search for lower states, in the DFT code, 2 runs (255 atoms): 92 s each on one H200.", "DD-r²SCAN relaxation and search for lower states, in the DFT code (255 atoms): 113 s on one H100.", "r²SCAN relaxation and search for lower states, in the DFT code, 3 runs (255 atoms): 257 to 454 s each on 32 vCPUs (AMD EPYC)."]}